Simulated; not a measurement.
{"formula": "CaBi(BF4)F6", "space_group": "P2_1/c", "property": "orbital make-up of the electronic states", "method": {"name": "r²SCAN, with Löwdin's projections of the states", "program": "our DFT code", "known_error": "In our tests on 61 crystals, our DFT code and VASP agreed within 0.05 eV on a centre and 1 point on a share nine times in ten, but another choice of orbitals often changes a share by 10 to 60% of itself, and typically moves a centre by 0.1 eV, or by 0.3 for an early metal's d and 0.7 for a metal's p."}, "notes": ["Our DFT code projects the states on free atoms' orbitals, made orthogonal by Löwdin's method, and our own script averages over energy, so counts and shares are approximate.", "A shell's centre is the mean energy of the middle 80% of its filled states, over all its element's atoms, and its marks are the means around their 10% and 90% points. Its count includes its share of the bonds, so a formally empty shell has one too.", "What a shell has below the lowest energy that is counted, as in the 2s bands of N, O and F, is left out, so its count can be short.", "Energies are from the valence-band top, and states are counted down to −12 eV, or −17 for Bi 6s. A shell may have gaps between its marks, so its centre is a mean and needn't be a level. Weight in a distant band can pull a mark far out, and the centre too.", "The shares of the highest filled and the lowest empty state are means over any states that are degenerate with them. Those within 0.3 eV can differ, since a flatter band nearby can outweigh that state.", "The rest of the states lies in shells that aren't named, such as most elements' outer s, or in no orbital, as between the atoms. Most metals' empty p shells aren't projected on, so their neighbours' counts and shares take in part of that weight.", "The empty d shell of Ca is projected on for the shares, and not for the counts.", "The d shell of Ca is wide enough to take in part of the neighbours' states, so its weight in the filled states can be too high.", "These states are calculated without spin–orbit coupling, which would split Bi 6p.", "The remaining notes are on the crystal's structure and ground state.", "The gap of a halide in r²SCAN is typically 25 to 35% too narrow, by our tests."], "values": {"filled_shells": {"Bi 6s": {"electrons_per_atom": 0.9, "centre_eV": -7.63, "lower_mark_eV": -7.7, "upper_mark_eV": -7.6}, "Bi 6p": {"electrons_per_atom": 0.8, "centre_eV": -3.16, "lower_mark_eV": -3.5, "upper_mark_eV": -1.6}, "B 2p": {"electrons_per_atom": 0.8, "centre_eV": -4.29, "lower_mark_eV": -4.5, "upper_mark_eV": -3.1}, "F 2p": {"electrons_per_atom": 5.6, "centre_eV": -1.47, "lower_mark_eV": -4.3, "upper_mark_eV": -0.3}}, "shares_within_0.3_eV_of_the_valence_band_top_percent": {"F 2p": 99}, "shares_within_0.3_eV_of_the_conduction_band_bottom_percent": {"F 2p": 51, "Bi 6s": 40, "Ca 3d": 2, "the rest": 7}, "shares_of_the_highest_filled_state_percent": {"F 2p": 100}, "shares_of_the_lowest_empty_state_percent": {"F 2p": 48, "Bi 6s": 38, "Ca 3d": 1, "the rest": 12}}, "structure": {"cell": {"a": 8.467, "b": 9.575, "c": 8.942, "beta": 92.82}, "sites": [["Ca", "4e", 0.1785, 0.0243, 0.2815], ["Bi", "4e", 0.3318, 0.0616, 0.7364], ["B", "4e", 0.0582, 0.7327, 0.5024], ["F", "4e", 0.0171, 0.1514, 0.1097], ["F", "4e", 0.0565, 0.1954, 0.4195], ["F", "4e", 0.0931, 0.0558, 0.7067], ["F", "4e", 0.1447, 0.6452, 0.6006], ["F", "4e", 0.1597, 0.6705, 0.9399], ["F", "4e", 0.3235, 0.2278, 0.2312], ["F", "4e", 0.3201, 0.0732, 0.9568], ["F", "4e", 0.3393, 0.068, 0.5113], ["F", "4e", 0.3381, 0.6438, 0.2382], ["F", "4e", 0.4295, 0.5686, 0.7497]], "relaxed_in": "r²SCAN", "starting_structure": "a guess, made by putting other elements into another crystal's structure, and relaxing or resizing it with learned potentials"}, "ground_state": {"method": "r²SCAN", "program": "our DFT code", "energy_above_hull_meV_per_atom": 0, "magnetic_order": "none"}, "run_times": {"this_property": ["Our DFT code, r²SCAN single point with density of states, 2 runs (52 atoms, 3×3×3 k-mesh, 294-point k-mesh for the density of states): 2.6 to 2.7 min each on 16 vCPUs (AMD EPYC).", "Of these, the runs added for the analysis of the shells (methods run: r²SCAN) used 42 vCPU-minutes.", "Of these, the runs added for the analysis of the band edges (methods run: r²SCAN) used 43 vCPU-minutes.", "A calculation may also rest on runs that weren't added for it."]}}